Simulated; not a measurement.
{"property": "how strain changes a point defect's energies", "host": "silicon", "formula": "Si", "defect": "an interstitial Tc", "symbol": "Tc_i", "method": "Plane-wave PAW DFT, in a supercell of 256 sites with one k-point away from Γ, Gaussian smearing of 0.01 eV and no symmetry, at 0 K and without vibrations, dispersion or spin–orbit coupling. Each charge starts from its own lowest site, structure and spin, which a search of many sites, rebonded shapes and random moves had found in r²SCAN and HSE06, without strain. HSE06 relaxed the atoms to 0.005 eV/Å without strain, and to 0.01 at each strain of the series. DD-r²SCAN and r²SCAN each moved the atoms again, without strain. Each method has its own lattice and elastic constants, and its cutoff's middle is 390 eV in HSE06, 570 eV in DD-r²SCAN and 570 eV in r²SCAN. DD-r²SCAN is a dielectric-dependent global hybrid on r²SCAN, whose 8.5% of exact exchange is the inverse of r²SCAN's optical permittivity. G₀W₀ gives only the slope of the host's gap, on r²SCAN's orbitals and lattice and among 6×6×6 k-points, and warned that its gap or screening isn't converged. Each relaxed cell was searched for lower electronic states, with an open shell's net spin held. A strained one starts from the unstrained structure and magnetic order, so another form may come lower under strain. Dipoles come from the stress less the perfect supercell's, averaged over the defect's own symmetry. Charged formation energies have Kumagai and Oba's correction, with r²SCAN's static permittivity and its slope in the strain. Their dipoles take the band edge's own slope, in place of the program's estimated offset.", "known_error": "Against measurements, and as a share of their mean size, HSE06 missed the volumes of 12 dopants in Si, Ge, GaAs and diamond by 20% on average, the pressure shifts of 16 levels in Si, Ge, GaAs and InP by 19%, and the traceless dipoles of 6 defects in Si and diamond by 26%, with every clear sign right. Most of those levels' shifts are largely the band's own. No other host was checked, and so no oxide or nitride.", "definitions": "Strain and stress are positive in tension. The conventional cell's a lies along x and its b in the plane of x and y, and tensors are listed as xx, yy, zz, yz, xz and xy. The elastic dipole is minus the formation energy's slope in the strain, with the atoms' chemical potentials fixed. The relaxation volume is that energy's slope in the pressure, where 1 Å³ is 6.24 meV/GPa. It's the crystal's change of volume at a fixed number of sites. An atom's listed neighbours are only its nearest, and may leave out bonds that are over about a tenth longer. A charged defect's values depend on where its electrons go, and have the Fermi level tied to the valence band's top unless they name the conduction band. Where a strain splits either edge, dipoles and slopes take its mean, while the series takes the highest valence state and the lowest conduction one. Under biaxial strain the crystal is a film on the named plane with a free face, and under uniaxial stress a bar along the named direction with free sides, both by linear elasticity. Slopes are for the printed orientation under each equivalent plane or direction. The series takes at each sign the one that lowers the energy most, as if the defect could turn. Each charge is oriented and turned by itself, so the difference of two charges' printed slopes needn't be a level's.", "notes": [], "host_crystal": {"space_group": "Fd-3m", "a_b_c_Å": {"HSE06": [5.439, 5.439, 5.439], "DD-r²SCAN": [5.438, 5.438, 5.438], "r²SCAN": [5.444, 5.444, 5.444]}, "volume_per_atom_Å3": {"HSE06": 20.11, "DD-r²SCAN": 20.1, "r²SCAN": 20.17}, "bulk_modulus_GPa": {"HSE06": 98, "DD-r²SCAN": 99, "r²SCAN": 97}, "elastic_constants_in_HSE06_GPa": {"C11": 169, "C12": 63, "C44": 81}, "band_gap_eV": {"HSE06": 1.14, "DD-r²SCAN": 1.13, "r²SCAN": 0.77}, "gap_under_pressure_meV_per_GPa": {"HSE06": -17.8, "DD-r²SCAN": -17.0, "r²SCAN": -17.7, "G₀W₀": -15.4}, "dipole_to_add_per_unit_charge_for_the_conduction_band_in_HSE06_eV": [-1.7, -1.7, -1.7, 0.0, 0.0, 0.0]}, "states": [{"charge": 1, "net_spin_μB": 0, "structure_in_HSE06": {"point_group_within_0.04_Å": "-43m", "in_words": "One Tc lies between the sites, with 4 Si at 2.44 Å and 6 Si at 2.73 Å.", "nearest_atoms_Å": ["Tc 0.00 0.00 0.00", "Si -1.41 -1.41 -1.41", "Si 1.41 -1.41 1.41", "Si 1.41 1.41 -1.41", "Si -1.41 1.41 1.41", "Si 0.00 0.00 2.73", "Si 0.00 -2.73 0.00", "Si 0.00 0.00 -2.73", "Si 2.73 0.00 0.00", "Si 0.00 2.73 0.00", "Si -2.73 0.00 0.00"]}, "Bader_charges_and_volumes_in_HSE06": "Tc -0.20 e and 17.9 Å³", "elastic_dipole_eV": {"HSE06": [1.2, 1.2, 1.2, 0.0, 0.0, 0.0], "DD-r²SCAN": [1.3, 1.3, 1.3, 0.0, 0.0, 0.0], "r²SCAN": [1.2, 1.2, 1.2, 0.0, 0.0, 0.0]}, "relaxation_volume_Å3": {"HSE06": 2.0, "DD-r²SCAN": 2.1, "r²SCAN": 2.0}, "relaxation_volume_with_the_Fermi_level_at_the_conduction_band_Å3": {"HSE06": -0.8, "DD-r²SCAN": -0.6, "r²SCAN": -0.8}, "slopes_of_the_formation_energy": {"meV_per_%_of_biaxial_strain": {"(0 0 1), (0 1 0), (1 0 0)": {"HSE06": -16, "DD-r²SCAN": -16, "r²SCAN": -16}}, "meV_per_%_of_strain_under_uniaxial_stress": {"[1 1 0], [1 -1 0], [1 0 -1], [0 1 1], [1 0 1], [0 1 -1]": {"HSE06": -7, "DD-r²SCAN": -8, "r²SCAN": -7}}}}, {"charge": 0, "net_spin_μB": 1, "structure_in_HSE06": {"point_group_within_0.04_Å": "-42m", "in_words": "One Tc lies between the sites, with 4 Si at 2.44 Å and 6 Si at 2.72 to 2.73 Å. The largest moments, in μB, are 0.51 on Tc.", "nearest_atoms_Å": ["Tc 0.00 0.00 0.00", "Si -1.41 -1.41 -1.40", "Si 1.41 -1.41 1.40", "Si 1.41 1.41 -1.40", "Si -1.41 1.41 1.40", "Si 0.00 0.00 2.72", "Si 0.00 0.00 -2.72", "Si 0.00 -2.73 0.00", "Si 2.73 0.00 0.00", "Si 0.00 2.73 0.00", "Si -2.73 0.00 0.00"]}, "Bader_charges_and_volumes_in_HSE06": "Tc -0.26 e and 18.0 Å³", "elastic_dipole_eV": {"HSE06": [1.1, 1.1, -0.2, 0.0, 0.0, 0.0], "DD-r²SCAN": [1.1, 1.1, -0.1, 0.0, 0.0, 0.0], "r²SCAN": [0.8, 0.8, -0.2, 0.0, 0.0, 0.0]}, "relaxation_volume_Å3": {"HSE06": 1.1, "DD-r²SCAN": 1.1, "r²SCAN": 0.8}, "slopes_of_the_formation_energy": {"meV_per_%_of_biaxial_strain": {"(0 0 1)": {"HSE06": -23, "DD-r²SCAN": -23, "r²SCAN": -18}, "(0 1 0), (1 0 0)": {"HSE06": -1, "DD-r²SCAN": -1, "r²SCAN": 0}}, "meV_per_%_of_strain_under_uniaxial_stress": {"[1 1 0], [1 -1 0]": {"HSE06": -11, "DD-r²SCAN": -11, "r²SCAN": -9}, "[1 0 -1], [0 1 1], [1 0 1], [0 1 -1]": {"HSE06": 0, "DD-r²SCAN": -1, "r²SCAN": 0}}}}, {"charge": -1, "net_spin_μB": 2, "structure_in_HSE06": {"point_group_within_0.04_Å": "-43m", "in_words": "One Tc lies between the sites, with 4 Si at 2.44 Å and 6 Si at 2.71 Å. The largest moments, in μB, are 0.97 on Tc, 0.12 on Si, 0.12 on Si and 0.12 on Si.", "nearest_atoms_Å": ["Tc 0.00 0.00 0.00", "Si -1.41 -1.41 -1.41", "Si 1.41 -1.41 1.41", "Si 1.41 1.41 -1.41", "Si -1.41 1.41 1.41", "Si -2.71 0.00 0.00", "Si 0.00 0.00 2.71", "Si 0.00 -2.71 0.00", "Si 0.00 0.00 -2.71", "Si 2.71 0.00 0.00", "Si 0.00 2.71 0.00"]}, "Bader_charges_and_volumes_in_HSE06": "Tc -0.32 e and 18.0 Å³", "elastic_dipole_eV": {"HSE06": [-0.1, -0.1, -0.1, 0.0, 0.0, 0.0], "DD-r²SCAN": [0.0, 0.0, 0.0, 0.0, 0.0, 0.0], "r²SCAN": [-0.2, -0.2, -0.2, 0.0, 0.0, 0.0]}, "relaxation_volume_Å3": {"HSE06": -0.1, "DD-r²SCAN": 0.0, "r²SCAN": -0.4}, "relaxation_volume_with_the_Fermi_level_at_the_conduction_band_Å3": {"HSE06": 2.7, "DD-r²SCAN": 2.7, "r²SCAN": 2.4}, "slopes_of_the_formation_energy": {"meV_per_%_of_biaxial_strain": {"(0 0 1), (0 1 0), (1 0 0)": {"HSE06": 1, "DD-r²SCAN": 0, "r²SCAN": 3}}, "meV_per_%_of_strain_under_uniaxial_stress": {"[1 1 0], [1 -1 0], [1 0 -1], [0 1 1], [1 0 1], [0 1 -1]": {"HSE06": 1, "DD-r²SCAN": 0, "r²SCAN": 1}}}}], "levels": [{"transition": "(+1/0)", "above_the_valence_band_eV": {"HSE06": 0.62, "DD-r²SCAN": 0.55, "r²SCAN": 0.37}, "growth_of_its_distance_from_the_valence_band_meV_per_GPa": {"HSE06": -6, "DD-r²SCAN": -6, "r²SCAN": -7}, "growth_of_its_distance_from_the_conduction_band_meV_per_GPa": {"HSE06": -12, "DD-r²SCAN": -11, "r²SCAN": -10}}, {"transition": "(0/-1)", "above_the_valence_band_eV": {"HSE06": 0.97, "DD-r²SCAN": 0.86, "r²SCAN": 0.65}, "growth_of_its_distance_from_the_valence_band_meV_per_GPa": {"HSE06": -8, "DD-r²SCAN": -7, "r²SCAN": -8}, "growth_of_its_distance_from_the_conduction_band_meV_per_GPa": {"HSE06": -10, "DD-r²SCAN": -10, "r²SCAN": -10}}], "agreement_of_the_methods": "Each of the defect's volumes and slopes has 3 methods. Of the 11 that aren't close to zero, they agree on every sign, and their range is a median 13% of the largest size. They agree on the order of the charges' volumes.", "series_in_HSE06": {"hydrostatic_pressure": {"volume_change_%": [-1.5, 0.0, 1.5], "pressure_GPa": [1.52, 0.0, -1.42], "band_gap_eV": [1.109, 1.136, 1.162], "charge_+1": {"change_in_formation_energy_meV": [21, 0, -17], "the_same_at_the_conduction_band_meV": [-6, 0, 9], "mean_distance_from_Tc_to_its_4_nearest_Si_Å": [2.431, 2.438, 2.444]}, "charge_0": {"change_in_formation_energy_meV": [11, 0, -9], "mean_distance_from_Tc_to_its_10_nearest_Si_Å": [2.598, 2.609, 2.62]}, "charge_-1": {"change_in_formation_energy_meV": [-1, 0, 2], "mean_distance_from_Tc_to_its_10_nearest_Si_Å": [2.592, 2.603, 2.614]}, "(+1/0)_above_the_valence_band_eV": [0.609, 0.618, 0.627], "(0/-1)_above_the_valence_band_eV": [0.953, 0.965, 0.976]}, "biaxial_strain_on_(0 0 1)_unless_another_is_named": {"strain_%": [-2.0, -1.0, 0.0, 1.0, 2.0], "stress_GPa": [-3.92, -1.9, 0.0, 1.8, 3.49], "volume_change_per_unit_strain": 1.26, "band_gap_eV": [0.89, 1.015, 1.136, 0.965, 0.799], "rise_of_the_valence_top_beyond_its_mean_slope_meV": [97, 46, 0, 86, 169], "what_spin–orbit_coupling_would_add_to_that_rise_meV": [0, 0, 0, -14, -16], "charge_+1": {"change_in_formation_energy_meV": [134, 63, 0, 72, 145], "the_same_at_the_conduction_band_meV": [-112, -58, 0, -99, -192], "mean_distance_from_Tc_to_its_4_nearest_Si_Å": [2.426, 2.432, 2.438, 2.443, 2.449]}, "charge_0": {"plane": ["(0 1 0)", "(0 1 0)", null, "(0 0 1)", "(0 0 1)"], "change_in_formation_energy_meV": [-20, -8, 0, -23, -43], "mean_distance_from_Tc_to_its_10_nearest_Si_Å": [2.591, 2.599, 2.609, 2.618, 2.627]}, "charge_-1": {"change_in_formation_energy_meV": [-115, -51, 0, -88, -182], "mean_distance_from_Tc_to_its_10_nearest_Si_Å": [2.585, 2.594, 2.603, 2.612, 2.621]}, "(+1/0)_above_the_valence_band_eV": [0.464, 0.547, 0.618, 0.524, 0.43], "(0/-1)_above_the_valence_band_eV": [0.87, 0.923, 0.965, 0.899, 0.827], "notes": ["At +2%, (0/-1) lies in the conduction band, so the charge -1 isn't stable in the gap there, though the supercell holds it."]}, "uniaxial_stress_along_[1 1 0]_unless_another_is_named": {"strain_%": [-1.0, 0.0, 1.0], "stress_GPa": [-1.76, 0.0, 1.7], "volume_change_per_unit_strain": 0.59, "band_gap_eV": [1.027, 1.136, 1.048], "rise_of_the_valence_top_beyond_its_mean_slope_meV": [74, 0, 40], "what_spin–orbit_coupling_would_add_to_that_rise_meV": [-13, 0, -5], "charge_+1": {"change_in_formation_energy_meV": [80, 0, 31], "the_same_at_the_conduction_band_meV": [-29, 0, -57], "mean_distance_from_Tc_to_its_4_nearest_Si_Å": [2.435, 2.438, 2.44]}, "charge_0": {"direction": ["[1 0 -1]", null, "[1 1 0]"], "change_in_formation_energy_meV": [-5, 0, -12], "mean_distance_from_Tc_to_its_10_nearest_Si_Å": [2.604, 2.609, 2.613]}, "charge_-1": {"change_in_formation_energy_meV": [-77, 0, -42], "mean_distance_from_Tc_to_its_10_nearest_Si_Å": [2.598, 2.603, 2.607]}, "(+1/0)_above_the_valence_band_eV": [0.533, 0.618, 0.575], "(0/-1)_above_the_valence_band_eV": [0.893, 0.965, 0.935]}}, "run_times": ["HSE06 relaxation and search for lower states of the perfect supercell, in the DFT code (256 atoms): 30 s on one H200.", "HSE06 relaxation and search for lower states, in the DFT code, 3 runs (257 atoms): 47 to 128 s each on one H200.", "HSE06 relaxations and searches for lower states under strain of the perfect supercell, in the DFT code, 3 runs (256 atoms): 59 to 105 s each on one H100.", "HSE06 relaxations and searches for lower states under strain of the perfect supercell, in the DFT code, 2 runs (256 atoms): 56 to 61 s each on one H200.", "HSE06 relaxations and searches for lower states under strain, in the DFT code, 3 runs (257 atoms): 310 to 554 s each on one H200.", "DD-r²SCAN relaxation and search for lower states of the perfect supercell, in the DFT code (256 atoms): 62 s on one H200.", "DD-r²SCAN relaxation and search for lower states, in the DFT code, 3 runs (257 atoms): 67 to 151 s each on one H200.", "r²SCAN relaxation and search for lower states of the perfect supercell, in the DFT code (256 atoms): 229 s on 16 vCPUs (AMD EPYC).", "r²SCAN relaxation and search for lower states, in the DFT code, 3 runs (257 atoms): 466 to 1,004 s each on 16 vCPUs (AMD EPYC, Intel Xeon)."]}